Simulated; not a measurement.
{"material": "amorphous Ge₂₃Se₇₇", "family": "chalcogenide glasses", "design": {"Ge": 23, "As": 0, "Sb": 0, "Si": 0, "Ga": 0, "chalcogens": {"Se": 100}}, "nominal_atomic_percent": {"Ge": 23, "Se": 77.0}, "method": "One small cell of this glass, which a learned potential quenched from the melt. r²SCAN-D3 in the DFT code relaxed the atoms without spin, in a cell whose volume the potential had set, and HSE06 was run on the result. A gap lies between a cell's highest filled and lowest empty levels at Γ. The gap without tail states leaves about four orbitals per hundred atoms out of each band. The formation energy is from the elements' crystals, with no correction. The quench is many orders of magnitude faster than any real melt's, and the glass has no hydrogen or pores, so a deposited film may be denser or lighter. This composition may crystallise or unmix when it is really melted. In tests r²SCAN-D3 lowered the potential's resting cells by 20 to 75 meV/atom, so the potential's structures are approximate.", "check_against_measurements": "None of these values has been checked against measurements.", "atoms_in_the_cell": {"Ge": 18, "Se": 61}, "shows_crystalline_order": false, "formation_energy_ev_per_atom": -0.104, "r2scan_gap_ev": 0.735, "r2scan_gap_without_tail_states_ev": 1.707, "hse06_gap_ev": 1.159, "hse06_gap_without_tail_states_ev": 2.292, "relaxation": {"converged": true, "steps": 29, "energy_change_ev": -2.211, "largest_force_left_ev_per_angstrom": 0.058}, "structure_from_the_learned_potential": {"cubic_cell_side_angstrom": 13.753, "positions_angstrom": {"Ge": [[0.626, 1.984, 13.166], [5.071, 12.603, 8.375], [5.038, 6.422, 0.011], [0.693, 8.268, 11.377], [11.693, 4.45, 5.464], [9.157, 2.256, 4.19], [6.516, 11.638, 12.978], [1.553, 5.439, 13.251], [7.472, 0.619, 10.253], [2.407, 0.851, 10.335], [11.252, 9.637, 0.464], [4.685, 2.301, 8.069], [4.547, 8.698, 11.718], [5.638, 4.439, 7.127], [2.701, 5.769, 4.685], [9.279, 2.807, 7.79], [8.88, 7.01, 7.345], [7.906, 9.72, 6.191]], "Se": [[0.16, 9.259, 7.342], [4.472, 6.45, 7.735], [12.587, 12.845, 0.763], [0.789, 0.33, 1.149], [0.79, 7.667, 13.677], [12.874, 11.719, 4.871], [11.13, 6.8, 8.107], [2.336, 2.359, 8.505], [10.951, 8.692, 12.035], [12.251, 6.701, 6.05], [11.56, 10.397, 6.324], [2.407, 10.652, 2.629], [12.693, 9.859, 10.946], [2.521, 9.231, 4.509], [5.735, 2.251, 10.231], [5.802, 10.634, 5.539], [7.008, 6.016, 1.315], [13.587, 3.73, 4.165], [8.252, 1.376, 6.197], [3.815, 3.683, 4.33], [2.295, 5.922, 7.03], [10.99, 1.013, 3.311], [2.651, 9.214, 10.358], [9.612, 4.58, 4.322], [1.848, 5.075, 10.903], [2.842, 2.058, 12.343], [3.926, 12.766, 10.444], [8.778, 2.858, 0.843], [5.978, 4.507, 4.771], [7.429, 2.023, 2.55], [13.41, 10.603, 0.727], [4.573, 10.411, 7.538], [8.487, 7.681, 5.105], [12.826, 1.523, 11.428], [9.439, 11.46, 5.714], [5.392, 6.481, 11.427], [4.56, 11.592, 2.37], [0.901, 11.241, 8.141], [7.704, 10.376, 0.903], [0.636, 5.824, 3.492], [7.43, 12.576, 8.728], [4.287, 8.653, 0.325], [13.749, 6.335, 10.162], [11.617, 3.033, 7.349], [10.97, 8.034, 2.206], [8.623, 6.749, 13.506], [0.283, 13.503, 10.455], [7.758, 13.627, 12.519], [6.3, 10.2, 11.091], [0.615, 12.76, 6.32], [4.029, 7.561, 3.843], [3.482, 4.805, 0.75], [7.963, 8.908, 8.422], [10.655, 1.425, 1.007], [7.873, 4.888, 8.192], [13.562, 4.023, 0.286], [10.588, 6.142, 0.868], [9.556, 1.737, 9.903], [9.784, 11.483, 0.784], [4.376, 12.282, 0.125], [4.709, 0.398, 6.631]]}}, "structure_relaxed_by_dft": {"cubic_cell_side_angstrom": 13.753, "positions_angstrom": {"Ge": [[0.653, 1.934, 13.203], [4.866, 12.653, 8.039], [5.239, 6.302, 0.017], [0.612, 8.282, 11.694], [11.762, 4.419, 5.52], [9.402, 2.094, 4.225], [6.287, 11.678, 12.928], [1.635, 5.419, 13.37], [7.287, 0.5, 10.091], [2.259, 0.994, 10.152], [10.786, 10.282, 0.71], [4.556, 2.439, 7.947], [4.572, 8.681, 11.898], [5.631, 4.483, 7.001], [2.708, 5.85, 4.738], [9.356, 2.578, 7.742], [8.725, 6.82, 7.284], [7.91, 9.541, 6.113]], "Se": [[0.349, 9.433, 7.768], [4.717, 6.617, 7.59], [0.024, 12.167, 13.393], [0.648, 0.239, 1.124], [0.9, 7.604, 0.196], [13.128, 10.921, 5.033], [10.946, 6.624, 8.101], [2.272, 2.697, 8.487], [10.684, 9.447, 12.201], [12.226, 6.67, 6.14], [11.715, 10.229, 6.78], [2.362, 10.46, 2.342], [12.776, 10.075, 11.368], [2.647, 9.169, 4.214], [5.718, 2.308, 10.034], [6.061, 10.793, 5.376], [7.163, 5.338, 1.009], [13.462, 3.789, 3.977], [8.46, 1.094, 6.162], [3.574, 3.608, 4.519], [2.44, 6.248, 7.087], [11.569, 1.199, 3.655], [2.57, 9.275, 10.743], [9.633, 4.442, 4.439], [1.844, 5.218, 11.012], [2.818, 1.95, 12.256], [3.756, 12.89, 10.14], [9.424, 2.6, 0.977], [5.857, 4.234, 4.64], [7.893, 1.619, 2.461], [13.007, 10.734, 1.329], [4.146, 10.721, 6.892], [8.259, 7.348, 5.07], [12.82, 1.734, 11.467], [9.542, 11.044, 5.551], [5.416, 6.492, 11.416], [4.071, 12.155, 2.258], [1.409, 11.419, 7.979], [7.414, 10.581, 0.975], [0.565, 6.02, 3.706], [7.221, 12.571, 8.457], [4.671, 8.564, 0.513], [13.623, 6.364, 10.509], [11.664, 2.961, 7.405], [10.231, 8.634, 2.36], [8.846, 6.404, 13.438], [0.091, 13.75, 10.236], [7.675, 13.558, 12.332], [6.07, 10.289, 10.997], [0.503, 12.656, 5.97], [4.262, 7.401, 3.862], [3.595, 4.77, 0.785], [7.705, 8.65, 8.37], [11.291, 1.2, 1.266], [7.821, 4.66, 8.168], [13.746, 3.944, 0.502], [10.602, 6.656, 1.159], [9.435, 1.574, 9.868], [9.269, 12.032, 1.251], [4.136, 12.481, 13.722], [4.575, 0.622, 6.445]]}}, "run_times": ["a learned potential's quench at 0.5 K/ps in LAMMPS, 4 melts to a run, 4 runs (400 atoms): 5,763 to 5,833 s each on 4 vCPUs (AMD EPYC).", "a learned potential's quench of 6 small cells in LAMMPS (79 atoms): 194 s on 4 vCPUs (AMD EPYC).", "r²SCAN-D3 relaxation, 6 runs (79 to 81 atoms): 131 to 389 s each on 16 vCPUs (AMD EPYC, Intel Xeon).", "r²SCAN-D3 single point, 6 runs (79 to 81 atoms): 7 to 13 s each on 16 vCPUs (AMD EPYC, Intel Xeon).", "HSE06 single point, 6 runs (79 to 81 atoms): 31 to 54 s each on 16 vCPUs (AMD EPYC, Intel Xeon)."]}